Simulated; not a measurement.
{"material": "Pnma Cd₂GeAs₄(001) on P-3m1 Er₂O₂Se(01-11)", "family": "junctions of semiconductors and insulators", "design": {"substrate": "Er2O2Se", "film": "Cd2GeAs4", "fit": 1}, "method": "One abrupt interface between two stoichiometric slabs in vacuum, at 0 K, with the film strained to the substrate. Indices are on the axes of each space group's standard setting. Each crystal was relaxed beforehand in r²SCAN+rVV10 in VASP. The learned potential PET-MAD ranked its faces and endings, and with D3 chose the arrangement, and but for magnetic metals and some other magnets set the film's thinning and inner displacements and each slab's far face, which DFT holds as they are. r²SCAN+rVV10 in our DFT code (PAW, 480 eV, dipole correction) relaxed up to 6 Å on each side of the interface, and the same atoms of each slab alone, for up to three pairs of endings. The values are those of the pair with the highest work of separation less the cost of its two cuts, which is the potential's less what the bare slabs gain in DFT. Band edges are those of the unstrained bulk crystals in HSE06, plus any spin–orbit shift, lined up by the atoms' potentials in each slab's middle, and followed to the interface along any field there. The spin–orbit shifts of Er₂O₂Se and Cd₂GeAs₄ are from r²SCAN in VASP.", "check_against_measurements": {"summary": "The valence offsets were compared with published measurements on 103 pairs, whatever face was measured, and the conduction offsets on 40, many of them derived from measured gaps. They were 0.91 and 0.93 eV off (root mean square). Half of the valence offsets were within 0.38 eV, but 19 missed by over 1 eV, and the worst by 3.9 eV. Sorted afterwards, those with a face that is said to be made neutral by a partly filled plane, or with a warning of a field, did no better than predicting no change, and those with a gap of over 6 eV were about 1.2 eV off. The work and the dipole are unchecked. About a fifth of the library was added after this comparison: most of its magnets, ordered alloys and semimetals, every crystal of over 24 atoms, and those with Pr, Nd or a noble gas.", "properties": {"valence offset": {"bar": "missed, with a mean error in a change of 0.92 eV, against a bar of 0.35 and 1.76 for predicting no change", "least_change_taken_as_resolved": "0.95 eV"}, "conduction offset": {"bar": "missed, with a mean error in a change of 0.70 eV, against a bar of 0.35 and 1.42 for predicting no change", "least_change_taken_as_resolved": "0.95 eV"}}}, "known_limit": "Where our DFT code holds a lanthanide's 4f shell in the core, it uses pslibrary's PAW files with an added f projector. That projector was set by agreement with VASP, so a repeat in VASP isn't wholly independent.", "warnings": ["The 4f electrons of Er are held in the core, as for a trivalent atom, by pslibrary's PAW files with an added f projector that was set by agreement with VASP.", "Only those faces of Cd₂GeAs₄ that have small cells were tried, so it may have one of lower energy.", "Nothing tests how far the two crystals would react in time, or whether this interface could be grown. Other faces, endings or oxygen contents can give very different values."], "caution": "Some of these results are doubtful; see the notes after them.", "substrate": {"formula": "Er2O2Se", "space_group": "P-3m1", "lattice_lengths_A": null, "face": "(01-11)", "cells_in_the_ending": 1, "outer_planes_before_relaxing": "O, Er₂Se at 0.9 Å, O at 1.7 Å, O at 2.9 Å", "on_the_relaxed_bare_face": "each element's outermost atom lies at a depth of 0.0 Å for O, 0.4 Å for Se and 0.6 Å for Er", "hse06_gap_eV": 2.97, "r2scan_rvv10_gap_without_spin_orbit_coupling_eV": 2.5, "spin_orbit_coupling_included": true, "bare_ionisation_energy_eV": 5.29, "bare_electron_affinity_eV": 2.32}, "film": {"formula": "Cd2GeAs4", "space_group": "Pnma", "lattice_lengths_A": [7.23, 7.416, 12.73], "face": "(001)", "cells_in_the_ending": 1, "outer_planes_before_relaxing": "As₂, Cd₂ at 0.6 Å, GeAs at 1.2 Å, As at 1.7 Å", "on_the_relaxed_bare_face": "each element's outermost atom lies at a depth of 0.0 Å for As, 1.2 Å for Cd and 1.3 Å for Ge", "note": "The lattice lengths are the unstrained crystal's, and the bare levels the strained film's.", "hse06_gap_eV": 0.73, "r2scan_rvv10_gap_without_spin_orbit_coupling_eV": 0.57, "spin_orbit_coupling_included": true, "bare_ionisation_energy_eV": 4.83, "bare_electron_affinity_eV": 4.09}, "fit": null, "values": {"valence_offset_eV": 0.9, "conduction_offset_eV": -1.34, "work_of_separation_J_per_m2": 0.53, "shortest_distance_across_A": 2.9, "interface_dipole_eV": 0.44, "alignment": "straddling (type I), with the lower conduction edge in Cd₂GeAs₄ and the higher valence edge in Cd₂GeAs₄"}, "standard_errors": {}, "definitions": {"valence_offset_eV": "The film's valence edge less the substrate's.", "conduction_offset_eV": "The film's conduction edge less the substrate's.", "work_of_separation_J_per_m2": "The energy to part the interface into two relaxed slabs, with the film still strained.", "shortest_distance_across_A": "The shortest distance between an atom of the substrate and one of the film.", "interface_dipole_eV": "How far joining raises the film's levels against the substrate's, from where a common vacuum level puts them."}, "search": ["the learned potential PET-MAD, with D3's dispersion, relaxed 32 placings, and has a work of separation of 0.55 J/m² for this one", "Er₂O₂Se ends, before relaxing and in one cell of its face, in O, Er₂Se at 0.9 Å, O at 1.7 Å, O at 2.9 Å", "Cd₂GeAs₄ ends, before relaxing and in one cell of its face, in As₂, Cd₂ at 0.6 Å, GeAs at 1.2 Å, As at 1.7 Å", "the potential has no spin, and was given Y in place of Er"], "other_endings": [], "bonding": "shortest distance across 2.90 Å (Cd–Se, the film's atom first); contacts within 1.17 times their covalent radii and 0.7 Å of both atoms' shortest: Cd–Se 1.8 per nm² at 2.90–2.91 Å, As–Er 3.6 per nm² at 2.97–3.03 Å", "structure": {"cell_A": [[-7.534, 0.0, 0.0], [0.0, -14.925, 0.0], [0.0, 0.0, 57.6]], "symbols": "O Er Se Er O O Er Se Er O O Er Se Er O O Er Se Er O O Er Se Er O O Er Se Er O O Er Se Er O O Er Se Er O O Er Se Er O O Er Se Er O O Er Se Er O O Er Se Er O O Er Se Er O O Er Se Er O O Er Se Er O O Er Se Er O O Er Se Er O O Er Se Er O O Er Se Er O O Er Se Er O O Er Se Er O O Er Se Er O O Er Se Er O O Er Se Er O O Er Se Er O O Er Se Er O O Er Se Er O O Er Se Er O As As Cd Cd Ge As As As As Ge Cd Cd As As As As Cd Cd Ge As As As As Ge Cd Cd As As As As Cd Cd Ge As As As As Ge Cd Cd As As As As Cd Cd Ge As As As As Ge Cd Cd As As As As Cd Cd Ge As As As As Ge Cd Cd As As As As Cd Cd Ge As As As As Ge Cd Cd As As As As Cd Cd Ge As As As As Ge Cd Cd As As As As Cd Cd Ge As As As As Ge Cd Cd As As", "substrate_atoms": 140, "positions_from_the_learned_potential_A": [[-3.77, -3.04, 6.56], [-1.88, -4.03, 7.17], [-3.77, -6.37, 7.04], [-3.77, -1.1, 7.54], [-1.88, -2.05, 8.29], [-1.88, -4.58, 9.37], [-3.77, -5.57, 10.12], [-3.77, -0.31, 10.31], [-1.88, -2.56, 10.45], [-3.77, -3.56, 11.16], [-3.77, -6.01, 12.42], [-1.88, -6.98, 13.15], [-1.88, -1.76, 13.28], [-3.77, -3.99, 13.4], [-1.88, -4.97, 14.13], [-1.88, -7.43, 15.35], [-1.88, -0.95, 16.09], [-3.77, -3.18, 16.21], [-1.88, -5.42, 16.33], [-3.77, -6.4, 17.07], [-1.88, -1.4, 18.29], [-3.77, -2.37, 19.02], [-1.88, -4.61, 19.14], [-3.77, -6.85, 19.27], [-3.77, -0.36, 20.0], [-3.78, -2.82, 21.25], [-1.9, -3.81, 21.99], [-3.77, -6.06, 22.16], [-3.78, -0.8, 22.24], [-1.91, -1.76, 23.01], [-1.91, -4.28, 24.15], [-3.77, -5.16, 24.97], [-5.58, -7.46, 25.51], [-1.93, -2.24, 25.2], [-3.83, -3.14, 25.77], [-1.88, -10.51, 6.56], [-0.0, -11.5, 7.17], [-1.88, -13.84, 7.04], [-1.89, -8.56, 7.54], [-0.0, -9.51, 8.29], [-7.53, -12.04, 9.37], [-1.88, -13.03, 10.12], [-1.88, -7.78, 10.31], [-7.53, -10.02, 10.45], [-1.88, -11.02, 11.16], [-1.88, -13.47, 12.42], [-7.53, -14.45, 13.15], [-7.53, -9.22, 13.28], [-1.88, -11.46, 13.4], [-7.53, -12.43, 14.13], [-0.0, -14.9, 15.35], [-7.53, -8.41, 16.09], [-1.88, -10.65, 16.21], [-0.0, -12.88, 16.33], [-1.88, -13.86, 17.07], [-0.0, -8.86, 18.29], [-1.88, -9.84, 19.02], [-7.53, -12.07, 19.14], [-1.88, -14.31, 19.27], [-1.88, -7.82, 20.0], [-1.87, -10.28, 21.26], [-7.52, -11.27, 21.99], [-1.89, -13.52, 22.16], [-1.87, -8.25, 22.28], [-7.5, -9.22, 23.01], [-7.51, -11.74, 24.15], [-1.87, -12.62, 24.99], [-3.84, -14.92, 25.51], [-7.48, -9.7, 25.2], [-1.81, -10.6, 25.78], [-0.0, -3.04, 6.56], [-5.65, -4.03, 7.17], [-7.53, -6.37, 7.04], [-0.0, -1.1, 7.54], [-5.65, -2.05, 8.29], [-5.65, -4.58, 9.37], [-0.0, -5.57, 10.12], [-7.53, -0.31, 10.31], [-5.65, -2.56, 10.45], [-7.53, -3.56, 11.16], [-0.0, -6.01, 12.42], [-5.65, -6.98, 13.15], [-5.65, -1.76, 13.28], [-0.0, -3.99, 13.4], [-5.65, -4.97, 14.13], [-5.65, -7.43, 15.35], [-5.65, -0.95, 16.09], [-7.53, -3.18, 16.21], [-5.65, -5.42, 16.33], [-7.53, -6.4, 17.07], [-5.65, -1.4, 18.29], [-7.53, -2.37, 19.02], [-5.65, -4.61, 19.14], [-0.0, -6.85, 19.27], [-7.53, -0.36, 20.0], [-0.01, -2.81, 21.26], [-5.67, -3.81, 21.98], [-7.53, -6.06, 22.16], [-0.02, -0.79, 22.28], [-5.66, -1.76, 23.01], [-5.69, -4.3, 24.16], [-0.02, -5.16, 24.99], [-1.83, -7.44, 25.38], [-5.71, -2.25, 25.19], [-0.07, -3.14, 25.78], [-5.65, -10.51, 6.56], [-3.77, -11.5, 7.17], [-5.65, -13.84, 7.04], [-5.65, -8.56, 7.54], [-3.77, -9.51, 8.29], [-3.77, -12.04, 9.37], [-5.65, -13.03, 10.12], [-5.65, -7.78, 10.31], [-3.77, -10.02, 10.45], [-5.65, -11.02, 11.16], [-5.65, -13.47, 12.42], [-3.77, -14.45, 13.15], [-3.77, -9.22, 13.28], [-5.65, -11.46, 13.4], [-3.77, -12.43, 14.13], [-3.77, -14.9, 15.35], [-3.77, -8.41, 16.09], [-5.65, -10.65, 16.21], [-3.77, -12.88, 16.33], [-5.65, -13.86, 17.07], [-3.77, -8.86, 18.29], [-5.65, -9.84, 19.02], [-3.77, -12.07, 19.14], [-5.65, -14.31, 19.27], [-5.65, -7.82, 20.0], [-5.64, -10.28, 21.25], [-3.75, -11.28, 21.98], [-5.64, -13.52, 22.16], [-5.64, -8.26, 22.24], [-3.76, -9.23, 23.01], [-3.73, -11.76, 24.16], [-5.65, -12.62, 24.97], [-0.05, -14.9, 25.37], [-3.7, -9.72, 25.19], [-5.58, -10.6, 25.77], [-2.87, -1.38, 51.04], [-6.53, -1.38, 51.04], [-6.67, -3.73, 49.85], [-2.73, -3.73, 49.86], [-0.94, -8.02, 49.77], [-4.7, -7.87, 49.7], [-0.93, -5.63, 49.17], [-4.7, -4.11, 48.09], [-0.93, -1.86, 47.68], [-4.7, -1.71, 47.62], [-6.74, -5.61, 47.05], [-2.68, -5.65, 47.07], [-2.75, -8.26, 46.44], [-6.64, -8.23, 46.46], [-2.73, -4.55, 44.65], [-6.64, -4.49, 44.64], [-6.75, -1.83, 44.05], [-2.69, -1.92, 44.04], [-4.68, -5.46, 43.47], [-0.9, -5.65, 43.43], [-4.7, -7.85, 42.92], [-0.94, -1.86, 41.95], [-4.73, -4.06, 41.45], [-0.95, -4.25, 41.41], [-6.42, -7.88, 40.83], [-2.94, -7.8, 40.84], [-2.9, -5.16, 40.22], [-6.53, -5.22, 40.24], [-2.91, -1.43, 38.4], [-6.54, -1.49, 38.38], [-6.41, -4.15, 37.8], [-2.93, -4.07, 37.79], [-0.96, -7.98, 37.21], [-4.74, -7.8, 37.17], [-0.93, -5.59, 36.67], [-4.69, -4.13, 35.7], [-0.91, -1.92, 35.19], [-4.69, -1.73, 35.15], [-6.74, -5.56, 34.57], [-2.69, -5.64, 34.59], [-2.74, -8.28, 33.97], [-6.65, -8.22, 33.99], [-2.82, -4.52, 32.2], [-6.69, -4.5, 32.15], [-6.79, -1.86, 31.54], [-2.81, -1.9, 31.55], [-4.73, -5.48, 30.99], [-1.0, -5.62, 30.99], [-4.64, -7.89, 30.41], [-1.17, -1.88, 29.39], [-4.7, -4.08, 28.99], [-0.95, -4.26, 28.97], [-6.25, -7.77, 28.26], [-2.55, -7.63, 28.65], [-2.87, -5.21, 27.8], [-6.57, -5.19, 27.85], [-2.87, -8.85, 51.04], [-6.53, -8.85, 51.04], [-6.67, -11.19, 49.85], [-2.73, -11.19, 49.86], [-0.94, -0.56, 49.77], [-4.7, -0.4, 49.7], [-0.93, -13.09, 49.17], [-4.7, -11.57, 48.09], [-0.93, -9.33, 47.68], [-4.7, -9.18, 47.62], [-6.74, -13.07, 47.05], [-2.68, -13.11, 47.07], [-2.75, -0.8, 46.44], [-6.64, -0.77, 46.46], [-2.73, -12.02, 44.65], [-6.64, -11.96, 44.64], [-6.75, -9.29, 44.05], [-2.69, -9.38, 44.04], [-4.68, -12.92, 43.47], [-0.9, -13.11, 43.43], [-4.7, -0.39, 42.92], [-0.94, -9.32, 41.95], [-4.73, -11.52, 41.45], [-0.95, -11.71, 41.41], [-6.42, -0.42, 40.83], [-2.94, -0.34, 40.84], [-2.9, -12.63, 40.22], [-6.53, -12.68, 40.24], [-2.91, -8.89, 38.4], [-6.54, -8.95, 38.38], [-6.41, -11.61, 37.8], [-2.93, -11.53, 37.79], [-0.96, -0.52, 37.21], [-4.74, -0.33, 37.17], [-0.93, -13.05, 36.67], [-4.69, -11.59, 35.7], [-0.91, -9.38, 35.19], [-4.69, -9.2, 35.15], [-6.74, -13.02, 34.57], [-2.69, -13.11, 34.59], [-2.74, -0.82, 33.97], [-6.65, -0.76, 33.99], [-2.71, -11.99, 32.17], [-6.59, -11.95, 32.18], [-6.62, -9.31, 31.57], [-2.63, -9.36, 31.51], [-4.67, -12.94, 30.99], [-0.86, -13.08, 30.99], [-4.77, -0.42, 30.42], [-0.7, -9.35, 29.39], [-4.71, -11.54, 28.99], [-0.93, -11.73, 28.96], [-6.86, -0.17, 28.67], [-3.15, -0.31, 28.27], [-2.85, -12.65, 27.85], [-6.54, -12.67, 27.81]], "relaxed_positions_A": [[-3.77, -3.04, 6.56], [-1.88, -4.03, 7.17], [-3.77, -6.37, 7.04], [-3.77, -1.1, 7.54], [-1.88, -2.05, 8.29], [-1.88, -4.58, 9.37], [-3.77, -5.57, 10.12], [-3.77, -0.31, 10.31], [-1.88, -2.56, 10.45], [-3.77, -3.56, 11.16], [-3.77, -6.01, 12.42], [-1.88, -6.98, 13.15], [-1.88, -1.76, 13.28], [-3.77, -3.99, 13.4], [-1.88, -4.97, 14.13], [-1.88, -7.43, 15.35], [-1.88, -0.95, 16.09], [-3.77, -3.18, 16.21], [-1.88, -5.42, 16.33], [-3.77, -6.4, 17.07], [-1.88, -1.4, 18.29], [-3.77, -2.37, 19.02], [-1.88, -4.61, 19.14], [-3.77, -6.85, 19.27], [-3.77, -0.36, 20.0], [-3.78, -2.81, 21.22], [-1.89, -3.79, 21.93], [-3.77, -6.05, 22.1], [-3.78, -0.81, 22.21], [-1.91, -1.76, 22.92], [-1.9, -4.27, 24.06], [-3.76, -5.13, 24.86], [-5.59, -7.45, 25.37], [-1.92, -2.25, 25.08], [-3.82, -3.12, 25.62], [-1.88, -10.51, 6.56], [-0.0, -11.5, 7.17], [-1.88, -13.84, 7.04], [-1.89, -8.56, 7.54], [-0.0, -9.51, 8.29], [-7.53, -12.04, 9.37], [-1.88, -13.03, 10.12], [-1.88, -7.78, 10.31], [-7.53, -10.02, 10.45], [-1.88, -11.02, 11.16], [-1.88, -13.47, 12.42], [-7.53, -14.45, 13.15], [-7.53, -9.22, 13.28], [-1.88, -11.46, 13.4], [-7.53, -12.43, 14.13], [0.0, -14.9, 15.35], [-7.53, -8.41, 16.09], [-1.88, -10.65, 16.21], [0.0, -12.88, 16.33], [-1.88, -13.86, 17.07], [0.0, -8.86, 18.29], [-1.88, -9.84, 19.02], [-7.53, -12.07, 19.14], [-1.88, -14.31, 19.27], [-1.88, -7.82, 20.0], [-1.87, -10.27, 21.22], [-7.53, -11.26, 21.93], [-1.89, -13.52, 22.1], [-1.87, -8.26, 22.23], [-7.51, -9.22, 22.92], [-7.51, -11.73, 24.06], [-1.89, -12.6, 24.86], [-3.83, -14.91, 25.37], [-7.5, -9.71, 25.08], [-1.83, -10.59, 25.61], [-0.0, -3.04, 6.56], [-5.65, -4.03, 7.17], [-7.53, -6.37, 7.04], [-0.0, -1.1, 7.54], [-5.65, -2.05, 8.29], [-5.65, -4.58, 9.37], [-0.0, -5.57, 10.12], [-7.53, -0.31, 10.31], [-5.65, -2.56, 10.45], [-7.53, -3.56, 11.16], [0.0, -6.01, 12.42], [-5.65, -6.98, 13.15], [-5.65, -1.76, 13.28], [0.0, -3.99, 13.4], [-5.65, -4.97, 14.13], [-5.65, -7.43, 15.35], [-5.65, -0.95, 16.09], [-7.53, -3.18, 16.21], [-5.65, -5.42, 16.33], [-7.53, -6.4, 17.07], [-5.65, -1.4, 18.29], [-7.53, -2.37, 19.02], [-5.65, -4.61, 19.14], [0.0, -6.85, 19.27], [-7.53, -0.36, 20.0], [-0.01, -2.81, 21.22], [-5.66, -3.8, 21.93], [-7.53, -6.05, 22.1], [-0.01, -0.79, 22.23], [-5.66, -1.76, 22.93], [-5.67, -4.28, 24.06], [0.0, -5.14, 24.86], [-1.83, -7.42, 25.27], [-5.7, -2.26, 25.07], [-0.05, -3.13, 25.61], [-5.65, -10.51, 6.56], [-3.77, -11.5, 7.17], [-5.65, -13.84, 7.04], [-5.65, -8.56, 7.54], [-3.77, -9.51, 8.29], [-3.77, -12.04, 9.37], [-5.65, -13.03, 10.12], [-5.65, -7.78, 10.31], [-3.77, -10.02, 10.45], [-5.65, -11.02, 11.16], [-5.65, -13.47, 12.42], [-3.77, -14.45, 13.15], [-3.77, -9.22, 13.28], [-5.65, -11.46, 13.4], [-3.77, -12.43, 14.13], [-3.77, -14.9, 15.35], [-3.77, -8.41, 16.09], [-5.65, -10.65, 16.21], [-3.77, -12.88, 16.33], [-5.65, -13.86, 17.07], [-3.77, -8.86, 18.29], [-5.65, -9.84, 19.02], [-3.77, -12.07, 19.14], [-5.65, -14.31, 19.27], [-5.65, -7.82, 20.0], [-5.64, -10.28, 21.22], [-3.76, -11.26, 21.93], [-5.64, -13.52, 22.1], [-5.64, -8.27, 22.21], [-3.76, -9.22, 22.93], [-3.75, -11.75, 24.06], [-5.66, -12.6, 24.86], [-0.05, -14.89, 25.27], [-3.72, -9.72, 25.07], [-5.6, -10.59, 25.62], [-2.87, -1.39, 51.01], [-6.54, -1.39, 51.01], [-6.68, -3.74, 49.82], [-2.73, -3.74, 49.83], [-0.94, -8.03, 49.74], [-4.7, -7.87, 49.67], [-0.94, -5.63, 49.14], [-4.7, -4.12, 48.06], [-0.93, -1.87, 47.65], [-4.7, -1.72, 47.59], [-6.74, -5.62, 47.02], [-2.68, -5.66, 47.04], [-2.75, -8.27, 46.41], [-6.65, -8.24, 46.43], [-2.73, -4.56, 44.62], [-6.64, -4.5, 44.61], [-6.75, -1.84, 44.02], [-2.7, -1.92, 44.01], [-4.68, -5.47, 43.44], [-0.9, -5.66, 43.4], [-4.7, -7.86, 42.89], [-0.94, -1.86, 41.92], [-4.73, -4.07, 41.42], [-0.96, -4.26, 41.38], [-6.42, -7.89, 40.8], [-2.94, -7.81, 40.81], [-2.91, -5.17, 40.19], [-6.53, -5.22, 40.21], [-2.91, -1.44, 38.37], [-6.54, -1.49, 38.35], [-6.42, -4.16, 37.77], [-2.94, -4.08, 37.76], [-0.96, -7.99, 37.18], [-4.74, -7.8, 37.14], [-0.94, -5.59, 36.64], [-4.69, -4.13, 35.67], [-0.91, -1.93, 35.16], [-4.69, -1.74, 35.12], [-6.75, -5.56, 34.54], [-2.69, -5.65, 34.56], [-2.74, -8.29, 33.94], [-6.65, -8.23, 33.96], [-2.79, -4.52, 32.15], [-6.7, -4.51, 32.1], [-6.82, -1.86, 31.49], [-2.73, -1.9, 31.5], [-4.73, -5.5, 30.96], [-0.99, -5.62, 30.91], [-4.67, -7.9, 30.4], [-1.15, -1.88, 29.29], [-4.71, -4.1, 28.94], [-0.96, -4.27, 28.87], [-6.24, -7.76, 28.18], [-2.62, -7.65, 28.57], [-2.91, -5.22, 27.71], [-6.55, -5.18, 27.73], [-2.87, -8.85, 51.01], [-6.54, -8.85, 51.01], [-6.68, -11.2, 49.82], [-2.73, -11.2, 49.83], [-0.94, -0.57, 49.74], [-4.7, -0.41, 49.67], [-0.94, -13.1, 49.14], [-4.7, -11.58, 48.06], [-0.93, -9.33, 47.65], [-4.7, -9.19, 47.59], [-6.74, -13.08, 47.02], [-2.68, -13.12, 47.04], [-2.75, -0.8, 46.41], [-6.65, -0.77, 46.43], [-2.73, -12.03, 44.62], [-6.64, -11.96, 44.61], [-6.75, -9.3, 44.02], [-2.7, -9.39, 44.01], [-4.68, -12.93, 43.44], [-0.9, -13.12, 43.4], [-4.7, -0.4, 42.89], [-0.94, -9.33, 41.92], [-4.73, -11.53, 41.42], [-0.96, -11.72, 41.38], [-6.42, -0.43, 40.8], [-2.94, -0.35, 40.81], [-2.91, -12.63, 40.19], [-6.53, -12.69, 40.21], [-2.91, -8.9, 38.37], [-6.54, -8.96, 38.35], [-6.42, -11.62, 37.77], [-2.94, -11.54, 37.76], [-0.96, -0.53, 37.18], [-4.74, -0.34, 37.14], [-0.94, -13.06, 36.64], [-4.69, -11.6, 35.67], [-0.91, -9.39, 35.16], [-4.69, -9.2, 35.12], [-6.75, -13.03, 34.54], [-2.69, -13.11, 34.56], [-2.74, -0.83, 33.94], [-6.65, -0.77, 33.96], [-2.7, -11.99, 32.12], [-6.61, -11.96, 32.13], [-6.69, -9.32, 31.52], [-2.6, -9.36, 31.46], [-4.67, -12.96, 30.96], [-0.87, -13.09, 30.91], [-4.74, -0.44, 30.41], [-0.72, -9.34, 29.3], [-4.69, -11.56, 28.94], [-0.91, -11.73, 28.87], [-6.79, -0.18, 28.58], [-3.16, -0.3, 28.18], [-2.85, -12.64, 27.73], [-6.5, -12.69, 27.71]], "largest_force_eV_per_A": 0.036}, "notes_on_the_results": {"warnings": ["The comparison with measurements had no search of the whole zone, and took every spin–orbit shift from r²SCAN, so it doesn't test how the edges of Cd₂GeAs₄ are found here."], "why_null": "Values of lattice_lengths_A and fit that aren't known to be sound are left out."}, "run_times": ["structure search with the learned potential PET-MAD and D3 (252 atoms): 517 s on 16 vCPUs (AMD EPYC).", "r²SCAN+rVV10 potentials and edges of a bulk crystal in our DFT code, 2 runs (5 to 28 atoms): 4 to 20 s each on 16 vCPUs (AMD EPYC).", "HSE06 band edges of a bulk crystal in our DFT code (5 atoms): 28 s on 16 vCPUs (AMD EPYC).", "HSE06 band edges of a bulk crystal in our DFT code (28 atoms): 53 s on 60 vCPUs (AMD EPYC).", "r²SCAN+rVV10 relaxation of a slab in our DFT code, 3 runs (112 to 252 atoms): 175 to 1,534 s each on 16 vCPUs (AMD EPYC).", "r²SCAN+rVV10 single point of a slab in our DFT code (252 atoms): 760 s on 60 vCPUs (Intel Xeon).", "r²SCAN+rVV10 single point of a slab in our DFT code, 2 runs (112 to 140 atoms): 227 to 280 s each on 16 vCPUs (AMD EPYC, Intel Xeon).", "HSE06 band edges of Er₂O₂Se, at listed points and over the zone, in our DFT code (5 atoms): 11 s on 16 vCPUs (AMD EPYC).", "HSE06 band edges of Cd₂GeAs₄, at listed points and over the zone, in our DFT code (28 atoms): 30 s on 16 vCPUs (AMD EPYC)."]}